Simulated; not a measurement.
{"material": "C2/c ZnSiO₃(110) on I4₁/a SrZnF₄(101)", "family": "junctions of semiconductors and insulators", "design": {"substrate": "SrZnF4", "film": "ZnSiO3", "fit": 1}, "method": "One abrupt interface between two stoichiometric slabs in vacuum, at 0 K, with the film strained to the substrate. Indices are on the axes of each space group's standard setting. Each crystal was relaxed beforehand in r²SCAN+rVV10 in VASP. The learned potential PET-MAD ranked its faces and endings, and with D3 chose the arrangement, and but for magnetic metals and some other magnets set the film's thinning and inner displacements and each slab's far face, which DFT holds as they are. r²SCAN+rVV10 in our DFT code (PAW, 480 eV, dipole correction) relaxed up to 6 Å on each side of the interface, and the same atoms of each slab alone, for up to three pairs of endings. The values are those of the pair with the highest work of separation less the cost of its two cuts, which is the potential's less what the bare slabs gain in DFT. Band edges are those of the unstrained bulk crystals in HSE06, plus any spin–orbit shift from r²SCAN in VASP, lined up by the atoms' potentials in each slab's middle, and followed to the interface along any field there.", "check_against_measurements": {"summary": "The valence offsets were compared with published measurements on 103 pairs, whatever face was measured, and the conduction offsets on 40, many of them derived from measured gaps. They were 0.91 and 0.93 eV off (root mean square). Half of the valence offsets were within 0.38 eV, but 19 missed by over 1 eV, and the worst by 3.9 eV. Sorted afterwards, those with a face that is said to be made neutral by a partly filled plane, or with a warning of a field, did no better than predicting no change, and those with a gap of over 6 eV were about 1.2 eV off. The work and the dipole are unchecked. About a fifth of the library was added after this comparison: most of its magnets, ordered alloys and semimetals, every crystal of over 24 atoms, and those with Pr, Nd or a noble gas.", "properties": {"valence offset": {"bar": "missed, with a mean error in a change of 0.92 eV, against a bar of 0.35 and 1.76 for predicting no change", "least_change_taken_as_resolved": "0.95 eV"}, "conduction offset": {"bar": "missed, with a mean error in a change of 0.70 eV, against a bar of 0.35 and 1.42 for predicting no change", "least_change_taken_as_resolved": "0.95 eV"}}}, "known_limit": "Our DFT code often warns that a k-mesh, which is shifted off Γ, lacks the crystal's symmetry. For 107 bulk crystals with that warning, the HSE06 gaps were within 0.1 eV of VASP's. Its effect on the slabs is untested.", "warnings": ["Nothing tests how far the two crystals would react in time, or whether this interface could be grown. Other faces, endings or oxygen contents can give very different values."], "caution": "Some of these results are doubtful; see the notes after them.", "substrate": {"formula": "SrZnF4", "space_group": "I4_1/a", "lattice_lengths_A": [5.427, 5.427, 11.55], "face": "(101)", "cells_in_the_ending": 1, "outer_planes_before_relaxing": "F, Zn at 0.4 Å, F at 0.8 Å, F at 1.2 Å", "on_the_relaxed_bare_face": "each element's outermost atom lies at a depth of 0.0 Å for F, 0.8 Å for Zn and 1.4 Å for Sr", "hse06_gap_eV": 7.66, "r2scan_rvv10_gap_without_spin_orbit_coupling_eV": 5.89, "spin_orbit_coupling_included": true, "bare_ionisation_energy_eV": 9.95, "bare_electron_affinity_eV": 2.29}, "film": {"formula": "ZnSiO3", "space_group": "C2/c", "lattice_lengths_A": [9.714, 9.108, 5.284], "face": "(110)", "cells_in_the_ending": 1, "outer_planes_before_relaxing": "O, ZnO at 0.5 Å, ZnSiO at 1.2 Å, O at 1.9 Å", "on_the_relaxed_bare_face": "each element's outermost atom lies at a depth of 0.0 Å for O, 0.7 Å for Zn and 1.1 Å for Si", "note": "The lattice lengths are the unstrained crystal's, and the bare levels the strained film's.", "hse06_gap_eV": 5.55, "r2scan_rvv10_gap_without_spin_orbit_coupling_eV": 4.15, "spin_orbit_coupling_included": true, "bare_ionisation_energy_eV": 9.51, "bare_electron_affinity_eV": 3.96}, "fit": "2 cells of ZnSiO₃(110) on 2 of SrZnF₄(101), with [1-10] along [11-1], in 69.3 Å² and 216 atoms; the film is strained by +4.3% and −2.2% in the plane and −0.2% along its normal", "values": {"valence_offset_eV": 2.16, "conduction_offset_eV": 0.05, "work_of_separation_J_per_m2": 1.21, "shortest_distance_across_A": 1.88, "interface_dipole_eV": 1.72, "alignment": "between types I and II, as the two conduction edges are nearly level"}, "standard_errors": {}, "definitions": {"valence_offset_eV": "The film's valence edge less the substrate's.", "conduction_offset_eV": "The film's conduction edge less the substrate's.", "work_of_separation_J_per_m2": "The energy to part the interface into two relaxed slabs, with the film still strained.", "shortest_distance_across_A": "The shortest distance between an atom of the substrate and one of the film.", "interface_dipole_eV": "How far joining raises the film's levels against the substrate's, from where a common vacuum level puts them."}, "search": ["the learned potential PET-MAD, with D3's dispersion, relaxed 32 placings, and has a work of separation of 1.21 J/m² for this one", "SrZnF₄ ends, before relaxing and in one cell of its face, in F, Zn at 0.4 Å, F at 0.8 Å, F at 1.2 Å", "ZnSiO₃ ends, before relaxing and in one cell of its face, in O, ZnO at 0.5 Å, ZnSiO at 1.2 Å, O at 1.9 Å"], "other_endings": [], "bonding": "shortest distance across 1.88 Å (O–Zn, the film's atom first); contacts within 1.17 times their covalent radii and 0.7 Å of both atoms' shortest: O–Zn 2.9 per nm² at 1.88–1.97 Å, Zn–F 4.3 per nm² at 2.03–2.07 Å, O–Sr 1.4 per nm² at 2.36 Å", "structure": {"cell_A": [[-2.713, 6.381, 0.0], [-8.14, -6.381, 0.0], [0.0, 0.0, 51.84]], "symbols": "F Zn F F Sr F F Sr F F Zn F F Zn F F Sr F F Sr F F Zn F F Zn F F Sr F F Sr F F Zn F F Zn F F Sr F F Sr F F Zn F F Zn F F Sr F F Sr F F Zn F F Zn F F Sr F F Sr F F Zn F F Zn F F Sr F F Sr F F Zn F F Zn F F Sr F F Sr F F Zn F O Zn O O Si Zn O O O Si Si O O O Zn Si O O Zn O O Zn O O Si Zn O O O Si Si O O O Zn Si O O Zn O O Zn O O Si Zn O O O Si Si O O O Zn Si O O Zn O O Zn O O Si Zn O O O Si Si O O O Zn Si O O Zn O O Zn O O Si Zn O O O Si Si O O O Zn Si O O Zn O O Zn O O Si Zn O O O Si Si O O O Zn Si O O Zn O", "substrate_atoms": 96, "positions_from_the_learned_potential_A": [[-1.03, 0.72, 6.66], [-8.2, -4.26, 7.44], [-6.86, -2.74, 7.43], [-9.36, -2.72, 7.67], [-7.96, -0.66, 8.04], [-3.99, 1.21, 8.3], [-1.19, 1.17, 9.31], [-2.76, 3.14, 9.39], [-9.83, -1.01, 9.83], [-7.15, -1.62, 10.18], [-8.05, -5.92, 10.6], [-4.1, 1.88, 11.02], [-1.38, 3.1, 11.44], [-8.14, -2.0, 11.8], [-0.91, 0.29, 12.24], [-9.05, -0.51, 12.61], [-2.71, 1.77, 13.03], [-6.77, -2.52, 13.05], [-9.51, -2.94, 14.24], [-2.71, 5.53, 14.26], [-4.52, 1.43, 14.68], [-1.8, 0.63, 15.05], [-8.14, -3.46, 15.49], [-6.77, -2.17, 15.89], [-9.51, -0.99, 16.32], [-2.71, 0.31, 16.72], [-9.05, -3.79, 17.15], [-3.62, 1.79, 17.53], [-2.71, 4.07, 17.94], [-6.77, -0.21, 17.97], [-9.51, -0.63, 19.15], [-8.14, -4.92, 19.17], [-7.23, -2.64, 19.59], [-1.8, 2.94, 19.97], [-8.14, -1.16, 20.41], [-1.38, 0.19, 20.81], [-4.05, 1.16, 21.15], [-2.87, 2.6, 21.51], [-9.05, -1.27, 22.13], [-3.59, 4.21, 22.25], [-5.59, -0.17, 22.96], [-1.52, 2.18, 22.93], [-4.32, 1.69, 23.62], [-8.47, -2.43, 24.23], [-7.3, 0.19, 24.77], [-9.56, -0.68, 25.72], [-2.7, 1.45, 24.64], [-2.77, 3.39, 24.95], [-6.45, 0.72, 6.66], [-5.49, 2.12, 7.44], [-4.15, 3.64, 7.43], [-3.94, -2.72, 7.67], [-2.54, -0.66, 8.04], [-6.71, -5.17, 8.3], [-6.62, 1.17, 9.31], [-5.47, -3.24, 9.39], [-4.41, -1.01, 9.83], [-4.44, 4.76, 10.18], [-5.34, 0.46, 10.6], [-6.82, -4.5, 11.02], [-6.8, 3.1, 11.44], [-2.71, -2.0, 11.8], [-6.34, 0.29, 12.24], [-3.62, -0.51, 12.61], [-8.14, 1.77, 13.03], [-4.06, 3.86, 13.05], [-4.08, -2.94, 14.24], [-5.43, -0.85, 14.26], [-7.23, -4.95, 14.68], [-7.23, 0.63, 15.05], [-5.43, 2.92, 15.49], [-4.06, 4.21, 15.89], [-4.08, -0.99, 16.32], [-8.14, 0.31, 16.72], [-6.34, 2.59, 17.15], [-6.34, -4.59, 17.53], [-5.43, -2.31, 17.94], [-1.35, -0.21, 17.97], [-4.08, -0.63, 19.15], [-5.43, 1.46, 19.17], [-4.52, 3.74, 19.59], [-4.52, -3.44, 19.97], [-2.73, -1.13, 20.42], [-6.75, 0.1, 20.83], [-6.77, -4.95, 21.22], [-5.47, -3.54, 21.6], [-3.79, -1.64, 21.98], [-6.67, -2.28, 22.39], [-8.1, -6.19, 22.79], [-7.02, 2.09, 23.0], [-7.07, -4.47, 24.16], [-5.25, 3.89, 24.04], [-1.99, -0.19, 23.96], [-4.9, -2.23, 24.55], [-7.98, 2.19, 24.87], [-5.55, 2.61, 26.02], [-9.52, -0.6, 45.18], [-9.08, -2.23, 44.42], [-8.65, -4.99, 44.55], [-6.61, 0.12, 43.77], [-10.19, 0.38, 44.1], [-6.1, -1.74, 43.5], [-9.02, 1.28, 43.36], [-7.83, -2.37, 42.93], [-2.69, 5.8, 42.88], [-7.49, 1.14, 42.85], [-8.0, -2.97, 41.43], [-8.8, -4.41, 41.47], [-7.51, 0.58, 41.33], [-6.46, -3.2, 40.94], [-9.11, 0.06, 40.51], [-1.21, 0.92, 40.3], [-8.73, -1.99, 40.34], [-2.74, 6.31, 39.84], [-2.45, 4.2, 39.61], [-5.97, -1.32, 39.17], [-8.23, 0.55, 38.72], [-7.67, -1.78, 38.28], [-7.38, -3.9, 38.05], [-9.54, -1.99, 37.61], [-8.93, 1.46, 37.57], [-1.03, 2.36, 37.4], [-7.75, 2.33, 36.86], [-6.72, -1.28, 36.49], [-9.55, 0.42, 36.47], [-10.25, -1.05, 36.47], [-6.65, -1.89, 35.01], [-7.35, -3.37, 35.01], [-2.04, 4.71, 34.98], [-1.01, 1.11, 34.62], [-7.73, 1.08, 34.08], [-7.97, -4.41, 33.91], [-7.36, -0.95, 33.87], [-9.52, 0.96, 33.43], [-9.23, -1.16, 33.19], [-8.67, -3.49, 32.75], [-2.79, 4.77, 32.31], [-6.31, -0.75, 31.87], [-6.03, -2.9, 31.66], [-8.15, -0.96, 31.11], [-7.57, 2.49, 31.16], [-7.79, -3.0, 30.98], [-10.43, 0.19, 30.47], [-1.25, 2.87, 30.14], [-8.13, 1.45, 30.0], [-8.89, -0.01, 29.98], [-1.24, 2.3, 28.63], [-6.0, -2.36, 28.6], [-8.93, -0.57, 28.47], [-7.82, -4.23, 28.15], [-2.35, 5.23, 27.48], [-6.69, -3.29, 27.44], [-2.06, 3.28, 27.64], [-5.49, -4.26, 26.83], [-7.79, -0.5, 26.75], [-7.34, -2.38, 26.31], [-5.45, 2.59, 45.18], [-5.01, 0.96, 44.42], [-4.58, -1.8, 44.55], [-2.54, 3.31, 43.77], [-6.12, 3.57, 44.1], [-2.03, 1.45, 43.5], [-4.95, 4.47, 43.36], [-3.76, 0.82, 42.93], [-6.76, 2.61, 42.88], [-3.42, 4.33, 42.85], [-3.93, 0.22, 41.43], [-4.73, -1.22, 41.47], [-3.44, 3.77, 41.33], [-2.39, -0.01, 40.94], [-5.04, 3.25, 40.51], [-5.28, -2.27, 40.3], [-4.66, 1.2, 40.34], [-6.81, 3.12, 39.84], [-6.52, 1.0, 39.61], [-1.9, 1.87, 39.17], [-4.16, 3.74, 38.72], [-3.6, 1.41, 38.28], [-3.31, -0.7, 38.05], [-5.47, 1.2, 37.61], [-4.86, 4.66, 37.57], [-5.1, -0.83, 37.4], [-3.68, 5.52, 36.86], [-2.65, 1.92, 36.49], [-5.48, 3.61, 36.47], [-6.18, 2.14, 36.47], [-2.58, 1.3, 35.01], [-3.28, -0.18, 35.01], [-6.11, 1.52, 34.98], [-5.08, -2.09, 34.62], [-3.66, 4.27, 34.08], [-3.9, -1.22, 33.91], [-3.29, 2.24, 33.87], [-5.45, 4.15, 33.43], [-5.16, 2.03, 33.19], [-4.6, -0.3, 32.75], [-6.86, 1.57, 32.31], [-2.24, 2.44, 31.87], [-1.93, 0.31, 31.65], [-4.11, 2.23, 31.22], [-3.48, 5.69, 31.15], [-3.7, 0.18, 30.99], [-6.39, 3.42, 30.53], [-5.31, -0.31, 30.13], [-4.1, 4.63, 30.06], [-4.84, 3.19, 30.11], [-5.33, -0.86, 28.62], [-1.91, 0.81, 28.63], [-4.89, 2.53, 28.64], [-3.78, -1.01, 28.12], [-6.52, 2.01, 27.77], [-2.56, -0.15, 27.46], [-6.19, 0.1, 27.65], [-4.17, 5.19, 26.9], [-3.8, 2.76, 27.01], [-3.19, 0.89, 26.38]], "relaxed_positions_A": [[-1.03, 0.72, 6.66], [-8.2, -4.26, 7.44], [-6.86, -2.74, 7.43], [-9.36, -2.72, 7.67], [-7.96, -0.66, 8.04], [-3.99, 1.21, 8.3], [-1.19, 1.17, 9.31], [-2.76, 3.14, 9.39], [-9.83, -1.01, 9.83], [-7.15, -1.62, 10.18], [-8.05, -5.92, 10.6], [-4.1, 1.88, 11.02], [-1.38, 3.1, 11.44], [-8.14, -2.0, 11.8], [-0.91, 0.29, 12.24], [-9.05, -0.51, 12.61], [-2.71, 1.77, 13.03], [-6.77, -2.52, 13.05], [-9.51, -2.94, 14.24], [-2.71, 5.53, 14.26], [-4.52, 1.43, 14.68], [-1.8, 0.63, 15.05], [-8.14, -3.46, 15.49], [-6.77, -2.17, 15.89], [-9.51, -0.99, 16.32], [-2.71, 0.31, 16.72], [-9.05, -3.79, 17.15], [-3.62, 1.79, 17.53], [-2.71, 4.07, 17.94], [-6.77, -0.21, 17.97], [-9.51, -0.63, 19.15], [-8.14, -4.92, 19.17], [-7.23, -2.64, 19.59], [-1.8, 2.94, 19.97], [-8.13, -1.16, 20.41], [-1.36, 0.18, 20.81], [-4.02, 1.15, 21.11], [-2.87, 2.6, 21.53], [-9.06, -1.29, 22.11], [-3.6, 4.22, 22.23], [-5.58, -0.16, 22.96], [-1.5, 2.18, 22.92], [-4.28, 1.72, 23.55], [-8.45, -2.43, 24.21], [-7.29, 0.2, 24.75], [-9.56, -0.67, 25.68], [-2.7, 1.47, 24.62], [-2.78, 3.41, 24.92], [-6.45, 0.72, 6.66], [-5.49, 2.12, 7.44], [-4.15, 3.64, 7.43], [-3.94, -2.72, 7.67], [-2.54, -0.66, 8.04], [-6.71, -5.17, 8.3], [-6.62, 1.17, 9.31], [-5.47, -3.24, 9.39], [-4.41, -1.01, 9.83], [-4.44, 4.76, 10.18], [-5.34, 0.46, 10.6], [-6.82, -4.5, 11.02], [-6.8, 3.1, 11.44], [-2.71, -2.0, 11.8], [-6.34, 0.29, 12.24], [-3.62, -0.51, 12.61], [-8.14, 1.77, 13.03], [-4.06, 3.86, 13.05], [-4.08, -2.94, 14.24], [-5.43, -0.85, 14.26], [-7.23, -4.95, 14.68], [-7.23, 0.63, 15.05], [-5.43, 2.92, 15.49], [-4.06, 4.21, 15.89], [-4.08, -0.99, 16.32], [-8.14, 0.31, 16.72], [-6.34, 2.59, 17.15], [-6.34, -4.59, 17.53], [-5.43, -2.31, 17.94], [-1.35, -0.21, 17.97], [-4.08, -0.63, 19.15], [-5.43, 1.46, 19.17], [-4.52, 3.74, 19.59], [-4.52, -3.44, 19.97], [-2.72, -1.12, 20.42], [-6.75, 0.12, 20.83], [-6.76, -4.96, 21.22], [-5.46, -3.56, 21.61], [-3.79, -1.64, 21.96], [-6.66, -2.26, 22.35], [-8.09, -6.21, 22.81], [-6.99, 2.09, 22.99], [-7.04, -4.45, 24.13], [-5.24, 3.9, 24.03], [-2.02, -0.19, 23.92], [-4.9, -2.24, 24.52], [-7.95, 2.18, 24.87], [-5.56, 2.58, 25.99], [-9.52, -0.58, 45.15], [-9.08, -2.21, 44.39], [-8.65, -4.97, 44.52], [-6.61, 0.14, 43.74], [-10.19, 0.4, 44.08], [-6.11, -1.72, 43.48], [-9.03, 1.3, 43.33], [-7.84, -2.35, 42.9], [-2.69, 5.81, 42.85], [-7.49, 1.16, 42.83], [-8.0, -2.95, 41.4], [-8.8, -4.39, 41.44], [-7.51, 0.59, 41.31], [-6.46, -3.18, 40.91], [-9.12, 0.08, 40.49], [-1.21, 0.94, 40.28], [-8.73, -1.97, 40.31], [-2.74, 6.33, 39.82], [-2.45, 4.21, 39.58], [-5.97, -1.31, 39.14], [-8.23, 0.56, 38.7], [-7.68, -1.76, 38.26], [-7.39, -3.88, 38.02], [-9.54, -1.97, 37.59], [-8.94, 1.48, 37.54], [-1.03, 2.38, 37.38], [-7.76, 2.35, 36.83], [-6.72, -1.26, 36.47], [-9.55, 0.44, 36.44], [-10.25, -1.03, 36.44], [-6.65, -1.88, 34.98], [-7.35, -3.35, 34.98], [-2.04, 4.73, 34.96], [-1.01, 1.12, 34.59], [-7.73, 1.1, 34.05], [-7.97, -4.39, 33.88], [-7.37, -0.93, 33.84], [-9.52, 0.98, 33.4], [-9.23, -1.14, 33.17], [-8.68, -3.47, 32.73], [-2.8, 4.78, 32.29], [-6.31, -0.73, 31.85], [-6.03, -2.89, 31.61], [-8.14, -0.95, 31.06], [-7.57, 2.51, 31.13], [-7.8, -2.98, 30.97], [-10.43, 0.21, 30.44], [-1.25, 2.87, 30.1], [-8.12, 1.47, 29.96], [-8.88, 0.01, 29.95], [-1.24, 2.3, 28.6], [-6.02, -2.36, 28.58], [-8.94, -0.56, 28.43], [-7.83, -4.25, 28.1], [-2.35, 5.22, 27.46], [-6.69, -3.3, 27.42], [-2.06, 3.27, 27.6], [-5.49, -4.26, 26.82], [-7.79, -0.51, 26.74], [-7.33, -2.38, 26.29], [-5.45, 2.61, 45.15], [-5.01, 0.98, 44.39], [-4.58, -1.78, 44.52], [-2.54, 3.33, 43.74], [-6.12, 3.59, 44.08], [-2.04, 1.47, 43.48], [-4.96, 4.49, 43.33], [-3.77, 0.84, 42.9], [-6.76, 2.62, 42.85], [-3.42, 4.35, 42.83], [-3.93, 0.24, 41.4], [-4.73, -1.2, 41.44], [-3.44, 3.78, 41.31], [-2.39, 0.01, 40.91], [-5.05, 3.27, 40.49], [-5.28, -2.25, 40.28], [-4.66, 1.22, 40.31], [-6.81, 3.14, 39.82], [-6.52, 1.02, 39.58], [-1.9, 1.88, 39.14], [-4.16, 3.75, 38.7], [-3.61, 1.43, 38.26], [-3.32, -0.69, 38.02], [-5.47, 1.22, 37.59], [-4.87, 4.67, 37.54], [-5.1, -0.81, 37.38], [-3.69, 5.54, 36.83], [-2.65, 1.93, 36.47], [-5.48, 3.63, 36.44], [-6.18, 2.16, 36.44], [-2.58, 1.31, 34.98], [-3.28, -0.16, 34.98], [-6.11, 1.54, 34.96], [-5.08, -2.07, 34.59], [-3.66, 4.29, 34.05], [-3.9, -1.2, 33.88], [-3.3, 2.26, 33.84], [-5.45, 4.17, 33.4], [-5.16, 2.05, 33.17], [-4.61, -0.28, 32.73], [-6.87, 1.59, 32.29], [-2.24, 2.46, 31.85], [-1.93, 0.33, 31.61], [-4.11, 2.24, 31.18], [-3.47, 5.71, 31.12], [-3.71, 0.19, 30.98], [-6.39, 3.44, 30.5], [-5.3, -0.31, 30.1], [-4.09, 4.65, 30.02], [-4.84, 3.21, 30.08], [-5.32, -0.87, 28.59], [-1.93, 0.81, 28.6], [-4.89, 2.55, 28.61], [-3.79, -1.03, 28.06], [-6.52, 1.99, 27.78], [-2.56, -0.16, 27.42], [-6.18, 0.1, 27.61], [-4.16, 5.2, 26.86], [-3.81, 2.76, 26.98], [-3.19, 0.88, 26.34]], "largest_force_eV_per_A": 0.024}, "notes_on_the_results": {"warnings": ["The joined cell has rearranged, moving an atom of F in SrZnF₄ by 1.9 Å, and another search could end elsewhere.", "The crystals have begun to react or mix, and the values include that. These atoms have lost at least half of their shortest bonds to their own crystal, and are bonded to the other: 1 F of SrZnF₄ (from Sr to Zn) and 1 F of SrZnF₄ (from Zn to Zn)."]}, "run_times": ["structure search with the learned potential PET-MAD and D3 (216 atoms): 1,148 s on 16 vCPUs (AMD EPYC).", "r²SCAN+rVV10 potentials and edges of a bulk crystal in our DFT code, 2 runs (12 to 20 atoms): 7 to 11 s each on 16 vCPUs (AMD EPYC, Intel Xeon).", "HSE06 band edges of a bulk crystal in our DFT code, 2 runs (12 to 20 atoms): 13 to 19 s each on 16 vCPUs (AMD EPYC).", "r²SCAN+rVV10 relaxation of a slab in our DFT code, 3 runs (96 to 216 atoms): 169 to 919 s each on 16 vCPUs (Intel Xeon).", "r²SCAN+rVV10 single point of a slab in our DFT code, 3 runs (96 to 216 atoms): 59 to 277 s each on 16 vCPUs (Intel Xeon)."]}